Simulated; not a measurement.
{"formula": "Y3AgIn5", "space_group": "P-62m", "property": "orbital make-up of the electronic states", "method": {"name": "r²SCAN, with Löwdin's projections of the states", "program": "our DFT code", "known_error": "In our tests on 61 crystals, our DFT code and VASP agreed within 0.05 eV on a centre and 1 point on a share nine times in ten, but another choice of orbitals often changes a share by 10 to 60% of itself, and typically moves a centre by 0.1 eV, or by 0.3 for an early metal's d and 0.7 for a metal's p."}, "notes": ["Our DFT code projects the states on free atoms' orbitals, made orthogonal by Löwdin's method, and our own script averages over energy, so counts and shares are approximate.", "A shell's centre is the mean energy of the middle 80% of its filled states, over all its element's atoms, and its marks are the means around their 10% and 90% points. Its count includes its share of the bonds, so a formally empty shell has one too.", "Energies are from the Fermi level, and states are counted down to −12 eV, or −17 for Y 4d, In 5s and In 5p. A shell may have gaps between its marks, so its centre is a mean and needn't be a level. Weight in a distant band can pull a mark far out, and the centre too.", "Densities of states are of both spins, and are converged to about 5%, except beside narrow peaks and in dips. Those at the Fermi level are averaged over about 0.1 eV, so beside a steep edge they take in its tail.", "The rest of the states lies in shells that aren't named, such as most elements' outer s, or in no orbital, as between the atoms. Most metals' empty p shells aren't projected on, so their neighbours' counts and shares take in part of that weight.", "The d shell of Y is wide enough to take in part of the neighbours' states, so its weight in the filled states and at the Fermi level can be too high.", "These states are calculated without spin–orbit coupling, which would split In 5p."], "values": {"filled_shells": {"Y 4d": {"electrons_per_atom": 2.0, "centre_eV": -2.07, "lower_mark_eV": -6.1, "upper_mark_eV": -0.3}, "Ag 4d": {"electrons_per_atom": 9.7, "centre_eV": -5.66, "lower_mark_eV": -6.2, "upper_mark_eV": -5.0}, "In 5s": {"electrons_per_atom": 1.1, "centre_eV": -6.22, "lower_mark_eV": -8.5, "upper_mark_eV": -2.4}, "In 5p": {"electrons_per_atom": 2.3, "centre_eV": -2.86, "lower_mark_eV": -6.8, "upper_mark_eV": -0.9}}, "states_at_the_fermi_level_per_eV_per_atom": 0.45, "mean_states_per_eV_per_atom_in_ranges_from_the_fermi_level": {"−1.5 to 0 eV": 0.52, "−0.3 to 0 eV": 0.46, "0 to 0.3 eV": 0.41, "0 to 1.5 eV": 0.57}, "shares_at_the_fermi_level_percent": {"Y 4d": 53, "In 5p": 28, "In 5s": 11, "Ag 4d": 2, "the rest": 5}, "states_at_the_fermi_level_per_eV_per_atom_of_its_element": {"Y 4d": 0.71, "Ag 4d": 0.098, "In 5s": 0.091, "In 5p": 0.23}}, "structure": {"cell": {"a": 7.538, "c": 4.513}, "sites": [["Y", "3f", 0.4089, 0, 0], ["Ag", "1a", 0, 0, 0], ["In", "2d", "1/3", "2/3", 0.5], ["In", "3g", 0.7561, 0, 0.5]], "relaxed_in": "r²SCAN", "starting_structure": "a guess, made by putting other elements into another crystal's structure, and relaxing or resizing it with learned potentials"}, "ground_state": {"method": "r²SCAN", "program": "our DFT code", "energy_above_hull_meV_per_atom": 10, "magnetic_order": "none"}, "notes_on_the_results": {"notes": ["Within 1.5 eV of the Fermi level the density of states, per eV and atom and averaged over about 0.1 eV, is highest (1.05) at +1.35 eV. Within 1.5 eV of the Fermi level it is lowest (0.21) at −0.40 eV."]}, "run_times": {"this_property": ["Our DFT code, r²SCAN single point with density of states (9 atoms, 288 k-points, 1,500-point k-mesh for the density of states): 25 s on 16 vCPUs (AMD EPYC)."]}}